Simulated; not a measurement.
{"formula": "PtAgSn2", "space_group": "P-3m1", "property": "electric field gradients and quadrupole couplings", "method": {"name": "r²SCAN", "program": "dft", "known_error": "These runs use's own PAW data, which differ from the ground state's."}, "notes": ["The gradients are for atoms at rest. Vzz is the tensor's principal value of largest size.", "Spin–orbit coupling is left out, which can move the gradients at and beside Pt and Sn. In our tests it moved some heavy elements' by next to nothing, and Bi's in Bi₂Se₃ by over half.", "We haven't compared a gradient at Pt with measurement, so the known error doesn't cover it."], "caution": "Some of these results are doubtful; see the notes after them.", "values": {"sites": {"Pt": {"Vzz_1e21_V_per_m2": -5.58, "asymmetry": 0.0, "Vzz_axis": "along c (towards a neighbouring Ag)"}, "Ag": {"Vzz_1e21_V_per_m2": -10.2, "asymmetry": 0.0}, "Sn": {"Vzz_1e21_V_per_m2": 5.44, "asymmetry": 0.0}}}, "structure": {"cell": {"a": 4.216, "c": 5.662}, "sites": [["Pt", "1a", 0, 0, 0], ["Ag", "1b", 0, 0, 0.5], ["Sn", "2d", "1/3", "2/3", 0.219]], "relaxed_in": "r²SCAN", "starting_structure": "a guess, made by putting other elements into a structure that a learned potential had relaxed, and scaling its cell"}, "ground_state": {"method": "r²SCAN", "program": "dft", "energy_above_hull_meV_per_atom": 49, "magnetic_order": "none"}, "notes_on_the_results": {"notes": ["By Löwdin's projections in the DFT code, Pt's d orbitals hold 9.09 electrons, and dxy + dx²−y² − (dxz + dyz)/2 − dz² is −0.03, with z along the axis of Vzz. These counts move charge from anions to cations, so they compare only between sites with like neighbours, and to about 0.03 electron. A positive imbalance makes Vzz more positive, but uneven p orbitals, which aren't counted, often outweigh it.", "The gradient at Pt is what is left of large parts that cancel.", "At Ag and Sn, a coarser mesh of k-points may change the gradient by up to a quarter, or by 0.04 × 10²¹ V/m² where it is small."]}, "run_times": {"this_property": ["r²SCAN single point with electric field gradients (4 atoms, 13,122 k-points): 2.3 min on 4 vCPUs (Intel Xeon).", "r²SCAN single point with electric field gradients on a coarser k-mesh as a check (4 atoms, 5,445 k-points): 66 s on 4 vCPUs (Intel Xeon).", "r²SCAN single point (4 atoms, 2,916 k-points): 24 s on 4 vCPUs (AMD EPYC).", "Together these used 15 vCPU-minutes."]}}